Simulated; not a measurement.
{"material": "Pm-3n Nb₃Te(110) on P2/c Lu₂WO₆(001)", "family": "metals on semiconductors and insulators", "design": {"substrate": "Lu2WO6", "film": "Nb3Te", "fit": 1}, "method": "One abrupt interface between two stoichiometric slabs in vacuum, at 0 K, with the film strained to the substrate. Indices are on the axes of each space group's standard setting. Each crystal was relaxed beforehand in r²SCAN+rVV10 in VASP. The learned potential PET-MAD ranked its faces and endings, and with D3 chose the arrangement, and but for magnetic metals and some other magnets set the film's thinning and inner displacements and each slab's far face, which DFT holds as they are. r²SCAN+rVV10 in our DFT code (PAW, 480 eV, dipole correction) relaxed up to 6 Å on each side of the interface, and the same atoms of each slab alone, for up to three pairs of endings. The values are those of the pair with the highest work of separation less the cost of its two cuts, which is the potential's less what the bare slabs gain in DFT. Band edges are those of the unstrained bulk crystals in HSE06, plus any spin–orbit shift from r²SCAN in VASP, lined up by the atoms' potentials in each slab's middle, and followed to the interface along any field there.", "check_against_measurements": {"summary": "The barriers were compared with published measurements on 249 pairs, whatever face was measured and with a pair's two barriers related by its measured gap, and were 0.45 eV off for electrons and 0.53 for holes (root mean square), with the largest misses on wide gaps. Their differences between two substrates under one metal beat predicting none, though for electrons only narrowly without the gaps of over 5 eV, but those between two metals on one substrate didn't: they were 0.44 eV off against 0.38, though 70% of those measured at 0.2 eV or more had the right sign. The works were compared with those of 62 pairs, mostly from liquid drops on ceramics or glass and then raised by 28% (the median by which the solid metals' calculated surface energies exceed their liquids' measured surface tensions), and were 0.76 J/m² too high on average, most of all on nitrides, SiC and diamond, and their differences were worse than predicting none (1.04 against 0.54 J/m²). The dipole is unchecked. Where two metals' barriers were calculated to differ by 0.65 eV or more, the measured difference was typically a third of that, so a ranking of metals is the calculation's, and may not hold in real contacts. The 25 electron barriers that were calculated at 0.6 eV or less, with 1.5 eV or more for holes, were 0.5 eV too low on average. About a fifth of the library was added after this comparison: most of its magnets, ordered alloys and semimetals, every crystal of over 24 atoms, and those with Pr, Nd or a noble gas. Eleven electron barriers with those metals, seven of them Cr's, were then 0.77 eV off, or 0.43 without Cr on BN, which was 2.2 eV too low. Three more were stopped unfinished.", "properties": {"electron barrier": {"bar": "missed, with an error in a change of substrate of 0.63 eV, against a bar of 0.40 and 1.31 for predicting no change", "least_change_taken_as_resolved": "0.65 eV"}, "hole barrier": {"bar": "missed, with an error in a change of substrate of 0.80 eV, against a bar of 0.40 and 1.71 for predicting no change", "least_change_taken_as_resolved": "0.8 eV"}}, "failed": {"a barrier's change between two metals on one substrate": "an error of 0.44 eV, against a bar of 0.40 and 0.38 for predicting no change", "work of separation": "an error in a change of 1.04 J/m², against a bar of 0.45 and 0.54 for predicting no change"}}, "known_limit": "Against measurements of liquid metals on crystals with a gap, this method's works of separation did worse than predicting no change. They are those of ideal, clean faces, and can be many times the measured ones, above all on diamond, SiC and nitrides. Where our DFT code holds a lanthanide's 4f shell in the core, it uses pslibrary's PAW files with an added f projector. That projector was set by agreement with VASP, so a repeat in VASP isn't wholly independent.", "warnings": ["The 4f electrons of Lu are held in the core, as for a trivalent atom, by pslibrary's PAW files with an added f projector that was set by agreement with VASP.", "Only those faces of Lu₂WO₆ that have small cells were tried, so it may have one of lower energy.", "Nothing tests how far the two crystals would react in time, or whether this interface could be grown. Other faces, endings or oxygen contents can give very different values."], "caution": "Some of these results are doubtful; see the notes after them.", "substrate": {"formula": "Lu2WO6", "space_group": "P2/c", "lattice_lengths_A": [7.454, 5.209, 11.105], "face": "(001)", "cells_in_the_ending": 1, "outer_planes_before_relaxing": "O, LuO at 1.3 Å, WO₂ at 1.7 Å, Lu₂O₂ at 3.1 Å (the cut goes through a plane of LuO₂, and leaves it partly filled, with O)", "on_the_relaxed_bare_face": "each element's outermost atom lies at a depth of 0.0 Å for O, 1.5 Å for Lu and 1.5 Å for W", "hse06_gap_eV": 4.74, "r2scan_rvv10_gap_without_spin_orbit_coupling_eV": 3.73, "spin_orbit_coupling_included": true, "bare_ionisation_energy_eV": 8.08, "bare_electron_affinity_eV": 3.34}, "film": {"formula": "Nb3Te", "space_group": "Pm-3n", "lattice_lengths_A": [5.254, 5.254, 5.254], "face": "(110)", "cells_in_the_ending": 1, "outer_planes_before_relaxing": "Nb₂, Nb₂ at 0.9 Å, Nb₂ at 1.9 Å, Te₂ at 2.8 Å", "on_the_relaxed_bare_face": "each element's outermost atom lies at a depth of 0.0 Å for Nb and 2.7 Å for Te", "note": "The lattice lengths are the unstrained crystal's, and the bare levels the strained film's.", "bare_work_function_eV": 3.6}, "fit": "1 cell of Nb₃Te(110) on 1 of Lu₂WO₆(001), with [001] along [010], in 38.8 Å² and 104 atoms; the film is strained by +0.3% and −0.9% in the plane and +0.3% along its normal", "values": {"electron_barrier_eV": 0.63, "hole_barrier_eV": 4.11, "work_of_separation_J_per_m2": 3.38, "shortest_distance_across_A": 2.06, "interface_dipole_eV": -0.36}, "standard_errors": {"work_of_separation_J_per_m2": 0.01, "electron_barrier_eV": 0.21, "hole_barrier_eV": 0.21, "interface_dipole_eV": 0.06, "shortest_distance_across_A": 0.05}, "definitions": {"electron_barrier_eV": "The substrate's conduction edge less the Fermi level.", "hole_barrier_eV": "The Fermi level less the substrate's valence edge.", "work_of_separation_J_per_m2": "The energy to part the interface into two relaxed slabs, with the film still strained.", "shortest_distance_across_A": "The shortest distance between an atom of the substrate and one of the film.", "interface_dipole_eV": "How far joining raises the film's levels against the substrate's, from where a common vacuum level puts them.", "standard_errors": "Rough allowances for tied endings, a field in a slab, charge in r²SCAN's bands or a semimetal's gap on the k-mesh. They aren't statistical, and leave out the method's own error."}, "search": ["the learned potential PET-MAD, with D3's dispersion, relaxed 64 placings of 6 pairs of endings, and has a work of separation of 3.58 J/m² for this one", "Lu₂WO₆ ends, before relaxing and in one cell of its face, in O, LuO at 1.3 Å, WO₂ at 1.7 Å, Lu₂O₂ at 3.1 Å (the cut goes through a plane of LuO₂, and leaves it partly filled, with O)", "Nb₃Te ends, before relaxing and in one cell of its face, in Nb₂, Nb₂ at 0.9 Å, Nb₂ at 1.9 Å, Te₂ at 2.8 Å"], "other_endings": ["in the same DFT with Lu₂WO₆ ending in LuO₂, WO₂ at 0.6 Å, Lu₂O₂ at 2.0 Å, O₂ at 2.4 Å, which ranks 0.07 J/m² behind: electron barrier 1.04 eV, hole barrier 3.70 eV, dipole −0.49 eV and work of separation 3.39 J/m², with a bare ionisation energy of 7.80 eV for Lu₂WO₆ and Nb–O nearest across (its joined cell's furthest atom, of O, moved 0.66 Å)", "in the same DFT with Lu₂WO₆ ending in LuO₂, WO₂ at 0.6 Å, Lu₂O₂ at 2.0 Å, O₂ at 2.4 Å and Nb₃Te ending in Te, Nb₂ at 0.9 Å, Nb₂ at 1.9 Å, Nb₂ at 2.8 Å (the cut goes through a plane of Te₂, and leaves it partly filled, with Te), which ranks 1.34 J/m² behind: electron barrier 0.64 eV, hole barrier 4.10 eV, dipole +0.23 eV and work of separation 2.14 J/m², with a bare ionisation energy of 7.80 eV for Lu₂WO₆, a bare work function of 3.93 eV for Nb₃Te and Nb–O nearest across (its joined cell's furthest atom, of O, moved 2.32 Å; less sure, for a rearranged joined cell and the start of a reaction or of mixing)", "another pair of endings ties with the first, in this ranking or in the potential's alone, so its values could have come first"], "bonding": "shortest distance across 2.06 Å (Nb–O, the film's atom first); contacts within 1.17 times their covalent radii and 0.7 Å of both atoms' shortest: Nb–O 15.5 per nm² at 2.06–2.15 Å, Nb–W 2.6 per nm² at 2.50 Å, Nb–Lu 2.6 per nm² at 3.60 Å", "structure": {"cell_A": [[5.209, 0.0, 0.0], [0.0, 7.454, 0.0], [0.0, 0.0, 50.4]], "symbols": "O O Lu O W O O O Lu Lu O O W O O Lu O O O O Lu O W O O O Lu Lu O O W O O Lu O O O O Lu O W O O O Lu Lu O O W O O Lu O O O O Lu O W O O O Lu Lu O O O W O Lu O O Te Te Nb Nb Nb Nb Nb Nb Te Te Nb Nb Nb Nb Nb Nb Te Te Nb Nb Nb Nb Nb Nb Te Te Nb Nb Nb Nb Nb Nb", "substrate_atoms": 72, "positions_from_the_learned_potential_A": [[2.04, 0.87, 6.92], [0.07, 6.55, 8.08], [1.21, 4.47, 8.4], [2.45, 6.17, 8.5], [1.33, 0.44, 8.4], [0.5, 2.24, 8.48], [5.13, 4.48, 9.96], [2.64, 0.9, 9.8], [4.26, 2.37, 10.2], [3.92, 6.3, 10.0], [2.45, 4.02, 10.17], [0.09, 0.43, 10.37], [1.25, 4.48, 11.63], [0.69, 2.74, 11.68], [2.46, 6.1, 11.66], [1.59, 0.68, 11.9], [5.11, 5.64, 12.09], [3.34, 2.05, 12.28], [1.82, 4.29, 13.37], [0.17, 0.74, 13.56], [3.57, 5.61, 13.66], [2.8, 0.18, 13.93], [3.93, 1.84, 14.03], [4.48, 3.6, 14.03], [5.02, 5.97, 15.24], [2.5, 2.25, 15.28], [0.96, 3.88, 15.5], [1.24, 0.15, 15.5], [2.5, 5.51, 15.71], [5.02, 1.79, 15.76], [3.93, 5.92, 16.97], [4.48, 4.16, 16.97], [2.8, 0.12, 17.07], [3.57, 2.15, 17.34], [0.17, 7.02, 17.44], [1.82, 3.47, 17.63], [3.39, 5.72, 18.74], [5.04, 2.17, 18.92], [1.64, 7.04, 19.03], [2.41, 1.61, 19.3], [1.28, 3.27, 19.39], [0.73, 5.03, 19.39], [0.19, 7.4, 20.6], [2.7, 3.68, 20.65], [4.25, 5.31, 20.86], [3.97, 1.58, 20.86], [2.7, 6.94, 21.08], [0.19, 3.22, 21.12], [1.28, 7.35, 22.34], [0.73, 5.59, 22.34], [2.41, 1.55, 22.43], [1.64, 3.58, 22.7], [5.04, 0.99, 22.81], [3.39, 4.9, 22.99], [1.87, 7.17, 24.11], [0.03, 3.39, 24.31], [3.6, 1.11, 24.43], [2.7, 3.1, 24.72], [3.96, 4.71, 24.71], [4.5, 6.49, 24.7], [4.95, 1.22, 26.35], [2.65, 5.16, 26.04], [1.03, 6.73, 26.14], [1.17, 2.93, 26.37], [2.39, 1.02, 26.45], [5.2, 4.78, 26.31], [5.11, 6.72, 28.29], [3.72, 0.53, 27.78], [2.41, 3.33, 28.21], [3.78, 4.96, 27.93], [5.09, 3.26, 28.33], [2.4, 6.63, 28.36], [3.76, 5.11, 43.48], [1.15, 1.41, 43.48], [1.16, 5.98, 42.5], [3.76, 0.55, 42.5], [5.06, 3.26, 41.56], [2.46, 3.26, 41.56], [1.15, 0.42, 40.72], [3.76, 6.1, 40.72], [3.76, 1.4, 39.75], [1.16, 5.13, 39.76], [1.16, 2.33, 38.85], [3.76, 4.19, 38.85], [5.06, 6.99, 37.92], [2.46, 6.99, 37.91], [1.15, 4.19, 36.99], [3.76, 2.33, 36.98], [3.76, 5.13, 36.05], [1.16, 1.4, 36.05], [1.15, 6.06, 35.12], [3.76, 0.46, 35.12], [5.06, 3.27, 34.21], [2.46, 3.27, 34.21], [1.16, 0.45, 33.29], [3.76, 6.07, 33.27], [3.76, 1.39, 32.34], [1.15, 5.17, 32.32], [1.16, 2.34, 31.47], [3.76, 4.19, 31.46], [5.05, 7.01, 30.4], [2.48, 7.0, 30.4], [1.16, 4.08, 29.67], [3.74, 2.3, 29.55]], "relaxed_positions_A": [[2.04, 0.87, 6.92], [0.07, 6.55, 8.08], [1.21, 4.47, 8.4], [2.45, 6.17, 8.5], [1.33, 0.44, 8.4], [0.5, 2.24, 8.48], [5.13, 4.48, 9.96], [2.64, 0.9, 9.8], [4.26, 2.37, 10.2], [3.92, 6.3, 10.0], [2.45, 4.02, 10.17], [0.09, 0.43, 10.37], [1.25, 4.48, 11.63], [0.69, 2.74, 11.68], [2.46, 6.1, 11.66], [1.59, 0.68, 11.9], [5.11, 5.64, 12.09], [3.34, 2.05, 12.28], [1.82, 4.29, 13.37], [0.17, 0.74, 13.56], [3.57, 5.61, 13.66], [2.8, 0.18, 13.93], [3.93, 1.84, 14.03], [4.48, 3.6, 14.03], [5.02, 5.97, 15.24], [2.5, 2.25, 15.28], [0.96, 3.88, 15.5], [1.24, 0.15, 15.5], [2.5, 5.51, 15.71], [5.02, 1.79, 15.76], [3.93, 5.92, 16.97], [4.48, 4.16, 16.97], [2.8, 0.12, 17.07], [3.57, 2.15, 17.34], [0.17, 7.02, 17.44], [1.82, 3.47, 17.63], [3.39, 5.72, 18.74], [5.04, 2.17, 18.92], [1.64, 7.04, 19.03], [2.41, 1.61, 19.3], [1.28, 3.27, 19.39], [0.73, 5.03, 19.39], [0.19, 7.4, 20.6], [2.7, 3.68, 20.65], [4.25, 5.31, 20.86], [3.97, 1.58, 20.86], [2.7, 6.94, 21.08], [0.19, 3.22, 21.12], [1.28, 7.35, 22.34], [0.73, 5.59, 22.34], [2.41, 1.55, 22.43], [1.64, 3.58, 22.7], [5.04, 0.99, 22.81], [3.39, 4.9, 22.99], [1.87, 7.17, 24.09], [0.04, 3.37, 24.28], [3.61, 1.11, 24.45], [2.71, 3.09, 24.71], [3.97, 4.7, 24.71], [4.5, 6.5, 24.7], [4.96, 1.2, 26.31], [2.64, 5.16, 26.01], [1.03, 6.73, 26.15], [1.17, 2.9, 26.37], [2.39, 1.0, 26.4], [5.2, 4.77, 26.27], [5.1, 6.68, 28.23], [3.72, 0.51, 27.75], [2.41, 3.34, 28.12], [3.78, 4.94, 27.87], [5.1, 3.27, 28.25], [2.42, 6.59, 28.31], [3.76, 5.1, 43.47], [1.15, 1.4, 43.48], [1.16, 5.97, 42.49], [3.76, 0.54, 42.49], [5.06, 3.25, 41.55], [2.46, 3.25, 41.55], [1.16, 0.42, 40.71], [3.76, 6.1, 40.71], [3.76, 1.39, 39.74], [1.16, 5.12, 39.75], [1.16, 2.33, 38.84], [3.76, 4.18, 38.84], [5.06, 6.98, 37.91], [2.46, 6.98, 37.9], [1.16, 4.18, 36.98], [3.76, 2.33, 36.98], [3.76, 5.12, 36.04], [1.16, 1.39, 36.04], [1.16, 6.05, 35.11], [3.76, 0.46, 35.11], [5.06, 3.26, 34.2], [2.46, 3.26, 34.2], [1.15, 0.46, 33.25], [3.76, 6.05, 33.24], [3.76, 1.37, 32.3], [1.15, 5.19, 32.29], [1.16, 2.37, 31.45], [3.76, 4.18, 31.4], [5.06, 7.04, 30.34], [2.47, 7.02, 30.35], [1.16, 4.1, 29.64], [3.74, 2.32, 29.47]], "largest_force_eV_per_A": 0.008}, "notes_on_the_results": {"warnings": ["Lu₂WO₆'s bare levels, and so the dipole, are those of its partly filled plane, and may be far from a real surface's. So may the line-up, where the crystals hardly bond.", "The joined cell has rearranged, moving an atom of O in Lu₂WO₆ by 2.5 Å, and another search could end elsewhere.", "The crystals have begun to react or mix, and the values include that. These atoms have lost at least half of their shortest bonds to their own crystal, and are bonded to the other: 1 O of Lu₂WO₆ (from W to Nb)."]}, "run_times": ["structure search with the learned potential PET-MAD and D3 (104 atoms): 325 s on 16 vCPUs (Intel Xeon).", "r²SCAN+rVV10 potentials and edges of a bulk crystal in our DFT code (36 atoms): 31 s on 16 vCPUs (AMD EPYC).", "HSE06 band edges of a bulk crystal in our DFT code (36 atoms): 98 s on 60 vCPUs (AMD EPYC).", "r²SCAN+rVV10 relaxation of a slab in our DFT code, 5 runs (72 to 104 atoms): 533 to 2,450 s each on 16 vCPUs (Intel Xeon).", "r²SCAN+rVV10 single point of a slab in our DFT code, 5 runs (72 to 104 atoms): 200 to 1,447 s each on 16 vCPUs (Intel Xeon).", "r²SCAN+rVV10 relaxation of a slab in our DFT code, 2 runs (32 atoms): 60 to 106 s each on 16 vCPUs (Intel Xeon).", "r²SCAN+rVV10 single point of a slab in our DFT code, 2 runs (32 atoms): 42 to 43 s each on 16 vCPUs (Intel Xeon)."]}